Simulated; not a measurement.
{"material": "I4/mmm Pa(110) on P6₃/mmc LiO(0001)", "family": "metals on semiconductors and insulators", "design": {"substrate": "LiO", "film": "Pa", "fit": 1}, "method": "One abrupt interface between two stoichiometric slabs in vacuum, at 0 K, with the film strained to the substrate. Indices are on the axes of each space group's standard setting. Each crystal was relaxed beforehand in r²SCAN+rVV10 in VASP. The learned potential PET-MAD ranked its faces and endings, and with D3 chose the arrangement, and but for magnetic metals and some other magnets set the film's thinning and inner displacements and each slab's far face, which DFT holds as they are. r²SCAN+rVV10 in our DFT code (PAW, 480 eV, dipole correction) relaxed up to 6 Å on each side of the interface, and the same atoms of each slab alone, for up to three pairs of endings. The values are those of the pair with the highest work of separation less the cost of its two cuts, which is the potential's less what the bare slabs gain in DFT. Band edges are those of the unstrained bulk crystals in HSE06, plus any spin–orbit shift from r²SCAN in VASP, lined up by the atoms' potentials in each slab's middle, and followed to the interface along any field there.", "check_against_measurements": {"summary": "The barriers were compared with published measurements on 249 pairs, whatever face was measured and with a pair's two barriers related by its measured gap, and were 0.45 eV off for electrons and 0.53 for holes (root mean square), with the largest misses on wide gaps. Their differences between two substrates under one metal beat predicting none, though for electrons only narrowly without the gaps of over 5 eV, but those between two metals on one substrate didn't: they were 0.44 eV off against 0.38, though 70% of those measured at 0.2 eV or more had the right sign. The works were compared with those of 62 pairs, mostly from liquid drops on ceramics or glass and then raised by 28% (the median by which the solid metals' calculated surface energies exceed their liquids' measured surface tensions), and were 0.76 J/m² too high on average, most of all on nitrides, SiC and diamond, and their differences were worse than predicting none (1.04 against 0.54 J/m²). The dipole is unchecked. Where two metals' barriers were calculated to differ by 0.65 eV or more, the measured difference was typically a third of that, so a ranking of metals is the calculation's, and may not hold in real contacts. The 25 electron barriers that were calculated at 0.6 eV or less, with 1.5 eV or more for holes, were 0.5 eV too low on average. About a fifth of the library was added after this comparison: most of its magnets, ordered alloys and semimetals, every crystal of over 24 atoms, and those with Pr, Nd or a noble gas. Eleven electron barriers with those metals, seven of them Cr's, were then 0.77 eV off, or 0.43 without Cr on BN, which was 2.2 eV too low. Three more were stopped unfinished.", "properties": {"electron barrier": {"bar": "missed, with an error in a change of substrate of 0.63 eV, against a bar of 0.40 and 1.31 for predicting no change", "least_change_taken_as_resolved": "0.65 eV"}, "hole barrier": {"bar": "missed, with an error in a change of substrate of 0.80 eV, against a bar of 0.40 and 1.71 for predicting no change", "least_change_taken_as_resolved": "0.8 eV"}}, "failed": {"a barrier's change between two metals on one substrate": "an error of 0.44 eV, against a bar of 0.40 and 0.38 for predicting no change", "work of separation": "an error in a change of 1.04 J/m², against a bar of 0.45 and 0.54 for predicting no change"}}, "warnings": ["LiO's bare levels, and so the dipole, are those of its partly filled plane, and may be far from a real surface's.", "Nothing tests whether the two crystals would react, or whether this interface could be grown. Other faces, endings or oxygen contents can give very different values."], "caution": "Some of these results are doubtful; see the notes after them.", "substrate": {"formula": "LiO", "space_group": "P6_3/mmc", "lattice_lengths_A": [3.1, 3.1, 7.562], "face": "(0001)", "cells_in_the_ending": 2, "outer_planes_before_relaxing": "Li, O₂ at 1.1 Å, Li₂ at 1.9 Å, O₂ at 2.7 Å", "hse06_gap_eV": 4.36, "r2scan_rvv10_gap_without_spin_orbit_coupling_eV": 2.72, "spin_orbit_coupling_included": false, "bare_ionisation_energy_eV": 4.12, "bare_electron_affinity_eV": -0.24}, "film": {"formula": "Pa", "space_group": "I4/mmm", "lattice_lengths_A": [3.911, 3.911, 3.18], "face": "(110)", "cells_in_the_ending": 1, "outer_planes_before_relaxing": "Pa, Pa at 2.8 Å", "note": "The lattice lengths are the unstrained crystal's, and the bare levels the strained film's.", "bare_work_function_eV": 3.77}, "fit": "2 cells of Pa(110) on 2 of LiO(0001), with [001] along [2-1-10], in 16.6 Å² and 50 atoms; the film is strained by −2.5% and −2.9% in the plane and +3.7% along its normal", "values": {"electron_barrier_eV": 3.55, "hole_barrier_eV": 0.81, "work_of_separation_J_per_m2": 13.61, "shortest_distance_across_A": 2.15, "interface_dipole_eV": 0.47}, "standard_errors": {"electron_barrier_eV": 0.2, "hole_barrier_eV": 0.2, "interface_dipole_eV": 0.2}, "definitions": {"electron_barrier_eV": "The substrate's conduction edge less the Fermi level.", "hole_barrier_eV": "The Fermi level less the substrate's valence edge.", "work_of_separation_J_per_m2": "The energy to part the interface into two relaxed slabs, with the film still strained.", "shortest_distance_across_A": "The shortest distance between an atom of the substrate and one of the film.", "interface_dipole_eV": "How far joining raises the film's levels against the substrate's, from where a common vacuum level puts them.", "standard_errors": "Rough allowances for tied endings, a field in a slab, charge in r²SCAN's bands or a semimetal's gap on the k-mesh. They aren't statistical, and leave out the method's own error."}, "search": ["the learned potential PET-MAD, with D3's dispersion, relaxed 32 placings, and has a work of separation of 11.59 J/m² for this one", "LiO(0001) is made neutral by a partly filled outer plane, and ends, before relaxing and in 2 cells of its face, in Li, O₂ at 1.1 Å, Li₂ at 1.9 Å, O₂ at 2.7 Å"], "other_endings": [], "bonding": "shortest distance across 2.15 Å (Pa–O, the film's atom first); contacts within 1.17 times their covalent radii and 0.7 Å of both atoms' shortest: Pa–O 60.1 per nm² at 2.15–2.51 Å", "structure": {"cell_A": [[-1.55, 2.685, 0.0], [-4.651, -2.685, 0.0], [0.0, 0.0, 46.08]], "symbols": "Li O O Li Li O O Li Li O O Li Li O O Li Li O O Li Li O O Li Li O O Li Li O O Li Li O O Li Li O O Li Pa Pa Pa Pa Pa Pa Pa Pa Pa Pa", "substrate_atoms": 40, "positions_from_the_learned_potential_A": [[-1.58, 2.66, 7.03], [-3.03, 1.83, 7.76], [-4.69, -0.92, 7.6], [-1.63, 0.85, 8.51], [-3.01, -1.73, 8.29], [-3.08, 1.8, 9.28], [-4.68, -0.91, 9.13], [-6.19, 0.0, 10.3], [-3.11, -0.01, 10.32], [-1.55, 0.9, 11.42], [-3.1, -1.79, 11.42], [-3.1, 1.79, 12.19], [-4.65, -0.9, 12.19], [-1.55, 0.9, 12.96], [-3.1, -1.79, 12.96], [0.0, 0.0, 14.08], [-3.1, -0.0, 14.08], [-3.1, 1.79, 15.2], [-4.65, -0.9, 15.2], [-1.55, 0.9, 15.97], [-3.1, -1.79, 15.97], [-3.1, 1.79, 16.74], [-4.65, -0.9, 16.74], [0.0, 0.0, 17.86], [-3.1, -0.0, 17.86], [-1.55, 0.9, 18.98], [-3.1, -1.79, 18.98], [-3.1, 1.79, 19.75], [-4.65, -0.9, 19.75], [-1.52, 0.9, 20.53], [-4.66, 0.89, 20.58], [-1.68, 2.61, 21.35], [-2.88, 0.1, 21.64], [-1.4, -0.79, 22.88], [-4.54, -0.84, 24.08], [-1.32, 1.06, 23.18], [-4.55, 0.95, 23.5], [-1.88, 2.48, 26.22], [-3.91, 1.31, 26.07], [-1.28, -0.67, 24.73], [-2.72, 1.75, 39.05], [-1.96, 0.41, 36.21], [-2.74, 1.75, 33.38], [-1.79, 0.17, 30.81], [-4.43, -0.79, 26.23], [-4.27, -0.94, 39.05], [-5.06, 0.41, 36.21], [-4.29, -0.94, 33.38], [-4.89, 0.11, 29.87], [-1.41, -0.73, 28.16]], "relaxed_positions_A": [[-1.58, 2.66, 7.03], [-3.03, 1.83, 7.76], [-4.69, -0.92, 7.6], [-1.63, 0.85, 8.51], [-3.01, -1.73, 8.29], [-3.08, 1.8, 9.28], [-4.68, -0.91, 9.13], [-6.19, 0.0, 10.3], [-3.11, -0.01, 10.32], [-1.55, 0.9, 11.42], [-3.1, -1.79, 11.42], [-3.1, 1.79, 12.19], [-4.65, -0.9, 12.19], [-1.55, 0.9, 12.96], [-3.1, -1.79, 12.96], [0.0, 0.0, 14.08], [-3.1, 0.0, 14.08], [-3.1, 1.79, 15.2], [-4.65, -0.9, 15.2], [-1.55, 0.9, 15.97], [-3.1, -1.79, 15.97], [-3.1, 1.79, 16.74], [-4.65, -0.9, 16.74], [0.0, 0.0, 17.86], [-3.1, 0.0, 17.86], [-1.55, 0.9, 18.98], [-3.1, -1.79, 18.98], [-3.1, 1.79, 19.75], [-4.65, -0.9, 19.75], [-1.52, 0.91, 20.58], [-4.68, 0.86, 22.36], [-1.36, 2.79, 21.25], [-3.18, -0.07, 21.45], [-0.28, -2.03, 24.5], [-3.09, -1.88, 25.2], [0.24, 1.9, 23.35], [-3.46, 1.52, 23.69], [-0.95, 4.73, 28.15], [-2.27, 2.19, 26.83], [-0.11, -0.14, 25.09], [-3.81, 1.27, 39.77], [-3.06, -0.07, 36.92], [-3.84, 1.27, 34.09], [-2.97, -0.01, 30.33], [-2.91, 0.03, 26.36], [-5.37, -1.41, 39.77], [-6.16, -0.07, 36.92], [-5.39, -1.41, 34.09], [-5.76, 0.17, 31.47], [-0.04, -0.12, 28.84]], "largest_force_eV_per_A": 0.07}, "notes_on_the_results": {"known_limit": "The crystals have begun to react or mix, which the values include, where atoms have lost at least half of their shortest bonds to their own crystal and are bonded to the other: 4 O of LiO (from O to Pa). Against measurements of liquid metals on crystals with a gap, this method's works of separation did worse than predicting no change. They are those of ideal, clean faces, and can be many times the measured ones, above all on diamond, SiC and nitrides.", "warnings": ["The Fermi level has reached r²SCAN's own valence band, whose carriers hold it back, so the barriers are less sure. The edges are read just behind the relaxed atoms.", "The joined cell has rearranged, moving an atom of O in LiO by 5.3 Å and an atom of Pa in Pa by 3.5 Å, and another search could end elsewhere."]}, "run_times": ["structure search with the learned potential PET-MAD and D3 (50 atoms): 150 s on 16 vCPUs (AMD EPYC).", "r²SCAN+rVV10 potentials and edges of a bulk crystal in our DFT code (8 atoms): 4 s on 16 vCPUs (AMD EPYC).", "HSE06 band edges of a bulk crystal in our DFT code (8 atoms): 3 s on 16 vCPUs (AMD EPYC).", "r²SCAN+rVV10 relaxation of a slab in our DFT code, 3 runs (10 to 50 atoms): 205 to 3,681 s each on 16 vCPUs (AMD EPYC, Intel Xeon).", "r²SCAN+rVV10 single point of a slab in our DFT code, 2 runs (10 to 50 atoms): 48 to 273 s each on 16 vCPUs (AMD EPYC, Intel Xeon).", "r²SCAN+rVV10 relaxation of a slab in our DFT code (40 atoms): 22 s on 16 vCPUs (AMD EPYC).", "r²SCAN+rVV10 single point of a slab in our DFT code (40 atoms): 14 s on 16 vCPUs (AMD EPYC)."]}